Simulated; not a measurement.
{"title": "Native point defects in Ni5Al3", "crystal": {"formula": "Ni5Al3", "structure": "space group Cmmm", "space group": "Cmmm (65)", "r²SCAN conventional cell's edges in Å, and its angles": [6.577, 7.402, 3.728, 90.0, 90.0, 90.0]}, "method": "Plane-wave PAW DFT in our DFT code, in a periodic cell of 128 sites, at the perfect crystal's lattice at 0 K, with no spin–orbit coupling or zero-point energy. The learned potential PET-MAD proposed the starting structures, and gives none of the values. Structures and vibrations are r²SCAN's, without spin, with 0.25 eV of Gaussian smearing and k-points about 0.25 Å⁻¹ apart. Energies are single points on an interpolated mesh that is three times as fine, extrapolated from 0.15 eV of smearing to none, each with a search for lower electronic and magnetic states at 0.32 Å⁻¹. PBEsol and RPBE take those structures, scaled to their own volumes of the crystal. The smooth cutoff's middle is 480 eV in r²SCAN and 360 eV in the others. Each energy is corrected to zero pressure, by r²SCAN's stress and bulk modulus. The vibrations of 8 higher forms were run separately, in 47 minutes on an H100, and aren't among its listed runs.", "lab_check": "This method missed its lab check. The main method differed from the measured values of 12 energies of vacancies' formation and migration by 12% on average; 5 elements' activation energies of self-diffusion by 3% on average; 5 elements' diffusion coefficients at high temperatures by a factor of 6.9 on average (all too low); 7 tracers' activation energies in compounds by 27% on average (5 too high); and 4 tracers' diffusion coefficients in compounds by a factor of 110 on average (all too low). Those are in Al, Co, Cu, Mo, MoSi2, Ni2Si, Ni3Al, NiAl, TiAl and W, and we found no firm value for Ru, Rh or Ir. Only the compounds' tracers were outside our limits. Compounds were taken as exactly stoichiometric, though a slight excess of one element can move their energies by more than these misses.", "our_tests": "In r²SCAN, in five or six crystals of high symmetry, cells of over twice the size moved 24 single defects' formation energies by 2% on average (0.13 eV at most), and 10 vacancies' barriers by 2% (0.08 eV). One of those cells' 9 searches for an interstitial missed its lowest form, by 0.2 eV. Denser k-points moved such energies by under 1% on average, and prefactors by up to threefold. A second search, on another potential, repeated 20 of 20 defects' barriers, and VASP's single points differed on 13 by under 1% on average (0.04 eV at most). A search can still miss a lower form or route. ", "about": "Defects are dilute and in equilibrium, which a real film may be far from at 400 °C or less. All methods take their entropies from r²SCAN's classical harmonic vibrations, with any under 1.0 THz raised to that, and with an even thermal expansion to first order. Electrons' and spins' entropies are left out. A compound's formation energies are effective ones: the slope of the Arrhenius plot of a defect's number at 300 °C, at a fixed composition, which is about zero for the defect that holds an excess. An excess of either element is held in solution, though a real crystal may shed it as another phase. Lengths are in Å, volumes in Å³, charges in e and moments in μB. Bader charges are rough, and are left out where the program found their basins unstable.", "search": "Each unlike site's vacancy or antisite was shaken, and an extra atom was tried in the holes and as dumbbells. DFT relaxed the lowest few of each. A compound's vacancy may fall lower by taking in an atom of the other element, which isn't sought here.", "supercell": [[-6.5772, 7.4016, -7.4559], [-6.5772, -7.4016, 7.4559], [6.5772, 7.4016, 7.4559]], "perfect crystal, in r²SCAN": {"Al": {"mean Bader charge": 2.01, "mean Bader volume": 5.2}, "Ni": {"mean Bader charge": -1.2, "mean Bader volume": 15.06}}, "sets of far-apart defects that keep the composition, eV": {"the vacancies of one formula unit": {"r²SCAN": 9.95, "PBEsol": 9.74, "RPBE": 8.69}, "one antisite of each kind": {"r²SCAN": 0.86, "PBEsol": 0.88, "RPBE": 0.83}, "Ni's vacancy and interstitial": {"r²SCAN": 4.87, "PBEsol": 4.7, "RPBE": 4.29}, "Al's vacancy and interstitial": {"r²SCAN": 6.08, "PBEsol": 5.95, "RPBE": 5.38}}, "defects": [{"defect": "Al vacancy", "stoichiometric": {"effective formation energy, eV": {"r²SCAN": 1.53, "PBEsol": 1.57, "RPBE": 1.33}, "log10 of its share of the sites at 400 °C": {"r²SCAN": -11.9, "PBEsol": -12.2, "RPBE": -10.4}}, "0.2 at.% more Al": {"effective formation energy, eV": {"r²SCAN": 1.8, "PBEsol": 1.85, "RPBE": 1.59}, "log10 of its share of the sites at 400 °C": {"r²SCAN": -12.6, "PBEsol": -13.0, "RPBE": -11.0}}, "0.2 at.% more Ni": {"effective formation energy, eV": {"r²SCAN": 1.26, "PBEsol": 1.3, "RPBE": 1.07}, "log10 of its share of the sites at 400 °C": {"r²SCAN": -11.1, "PBEsol": -11.4, "RPBE": -9.7}}, "r²SCAN relaxation volume": -7.3, "in r²SCAN": {"parts": [{"part": "Al vacancy", "site's multiplicity and symmetry": "2, mmm", "neighbours": {"Ni": "4 at 2.28, 4 at 2.45", "Al": "4 at 2.73"}, "neighbours in the perfect cell": {"Ni": "4 at 2.38, 4 at 2.48", "Al": "4 at 2.78"}}]}, "structure": {"elements, in order": "Al47Ni80", "positions": [[3.2886, 5.3731, 9.2776], [-3.2883, 2.0281, 1.8217], [-3.2885, -0.0001, 3.6729], [-3.2886, -2.0629, 5.5862], [-3.2886, 2.0628, 5.5861], [-6.5772, -3.7008, 3.728], [-0.0152, 1.625, 13.0567], [-6.5692, -1.6397, 5.5891], [-0.0206, 3.681, 0.0], [-0.0153, 1.625, 1.855], [0.0081, 5.7619, 1.8668], [0.0001, 3.7007, 3.7279], [-0.008, 1.6397, 5.5891], [0.0153, 5.7765, 5.6009], [0.0208, 3.7205, 7.4558], [-0.0081, 1.6397, 9.3227], [-6.5618, -1.6251, 1.8549], [-3.2886, 0.0, 7.4558], [-3.2886, -2.0629, 9.3256], [-3.2885, 2.0629, 9.3255], [3.2886, 7.4015, 3.7828], [3.2889, 5.3732, 5.6341], [-3.2886, 2.0279, -1.8216], [-6.5772, 3.7008, -3.7279], [0.0155, 9.0266, 5.6009], [-6.5853, 5.7618, -1.8668], [-6.5564, 3.681, 0.0], [-6.5619, 1.625, 1.8549], [-6.5852, 5.7618, 1.8668], [-9.8657, 0.0, -0.0001], [-3.2886, 5.3368, 9.325], [-9.8657, 2.0647, 1.869], [-3.2886, 7.4016, -3.7214], [-3.2885, 5.3422, -1.8626], [-3.2886, 9.4611, -1.8627], [-3.2886, 7.4016, 0.0], [-3.2886, 5.3421, 1.8626], [-3.2885, 9.4611, 1.8626], [-3.2885, 7.4015, 3.7214], [-3.2885, 5.3368, 5.5868], [-9.8658, 2.0647, -1.869], [-6.5772, 3.7007, 3.7279], [-6.569, 1.6397, 5.589], [-6.5925, 5.7765, 5.6008], [-0.0207, 11.1221, 0.0], [0.0081, 9.0413, 1.8668], [-6.5924, 5.7765, -5.6008], [-6.5941, 0.0, -0.0001], [-4.9171, 1.8272, 0.0001], [1.6602, 5.5743, 7.4558], [-4.7295, 0.0, 1.762], [-1.8476, -0.0002, 1.7619], [-6.5612, 0.0, 3.7216], [-4.9229, 1.852, 3.7155], [-4.9229, -1.852, 3.7157], [-4.7492, 0.0, 5.5734], [-1.828, 0.0, 5.5735], [-3.2886, 3.701, -3.7203], [-8.2144, -1.8474, 3.7257], [-1.6543, 1.8521, 11.1961], [-8.061, -3.7005, 5.5855], [-5.1058, -3.7052, 5.5949], [-3.2886, 3.6915, 0.0], [-1.6411, 5.5505, 0.0], [-1.6599, 1.8273, -0.0001], [-1.4836, 3.7011, 1.8703], [1.4714, 3.6963, 1.861], [-3.2886, 3.701, 3.7203], [-1.6372, 5.5541, 3.7301], [-1.6542, 1.852, 3.7158], [-1.4714, 3.7051, 5.5949], [1.4838, 3.7006, 5.5855], [-3.2886, 3.6956, 7.4558], [-1.654, 5.5496, 7.4559], [-1.6405, 1.8544, 7.4558], [-1.4713, 3.7052, 9.3168], [1.4836, 3.7004, 9.3262], [0.0095, 7.4016, 0.0], [-4.9367, 1.8543, 7.4559], [-4.9367, -1.8543, 7.4558], [-4.7492, 0.0, 9.3382], [-1.828, 0.0, 9.3382], [0.0161, 7.4016, 3.7343], [1.6544, 9.2537, 3.7402], [1.6543, 5.5495, 3.7403], [1.8477, 7.4013, 5.6939], [4.7297, 7.4015, 5.6939], [-3.2886, -3.7011, 3.7204], [-1.6542, -1.8521, 3.7157], [-1.6373, 9.2489, 3.7302], [-8.0486, 3.6963, -1.8609], [-5.0933, 3.7011, -1.8704], [-3.2886, -3.6956, 7.4559], [-1.6404, -1.8544, 7.4559], [-8.2312, 1.8519, -0.0001], [-8.0485, 3.6964, 1.8609], [-5.0934, 3.701, 1.8703], [0.017, -0.0001, -0.0001], [-4.9232, -5.5497, 7.4559], [-4.9232, 5.5497, 7.4558], [-11.3368, 0.0, 1.8692], [-8.3947, -0.0001, 1.8691], [-0.0159, 0.0, 3.7217], [1.6373, 1.8473, 3.7257], [-4.9399, 5.5541, -3.7301], [-4.7719, 7.4015, -1.8621], [-1.8052, 7.4016, -1.8621], [-0.0095, 0.0, 7.4559], [1.6411, 1.851, 7.4559], [-4.9361, 5.5506, 0.0], [-4.7719, 7.4016, 1.8622], [-1.8053, 7.4015, 1.8621], [-0.016, 0.0, 11.1901], [1.6373, 1.8473, 11.1859], [-4.9399, 5.5541, 3.7301], [-4.7598, 7.4015, 5.5867], [-1.8173, 7.4016, 5.5867], [3.2886, 3.7005, 3.7354], [-1.6542, -1.852, 11.196], [-8.2144, 1.8473, 3.7257], [-8.0608, 3.7004, 5.5855], [-5.1058, 3.7052, 5.5949], [3.2886, 3.71, 7.4558], [4.9172, 5.5742, 7.456], [-1.641, 9.2526, 0.0], [-1.4836, 11.102, 1.8704], [1.4713, 11.1067, 1.861]]}}, {"defect": "Al vacancy", "stoichiometric": {"effective formation energy, eV": {"r²SCAN": 1.93, "PBEsol": 2.05, "RPBE": 1.73}, "log10 of its share of the sites at 400 °C": {"r²SCAN": -14.6, "PBEsol": -15.5, "RPBE": -13.1}}, "0.2 at.% more Al": {"effective formation energy, eV": {"r²SCAN": 2.2, "PBEsol": 2.32, "RPBE": 1.99}, "log10 of its share of the sites at 400 °C": {"r²SCAN": -15.4, "PBEsol": -16.3, "RPBE": -13.8}}, "0.2 at.% more Ni": {"effective formation energy, eV": {"r²SCAN": 1.66, "PBEsol": 1.77, "RPBE": 1.48}, "log10 of its share of the sites at 400 °C": {"r²SCAN": -13.8, "PBEsol": -14.7, "RPBE": -12.4}}, "r²SCAN relaxation volume": -6.1, "in r²SCAN": {"parts": [{"part": "Al vacancy", "site's multiplicity and symmetry": "4, m2m", "neighbours": {"Ni": "2 at 2.34, 2 at 2.45, 4 at 2.47, 2 at 2.56", "Al": "2 at 2.71"}, "neighbours in the perfect cell": {"Ni": "2 at 2.44, 2 at 2.48, 4 at 2.49, 2 at 2.54", "Al": "2 at 2.78"}, "neighbours' mean Bader charges": {"Ni": -1.01, "Al": 1.93}}]}}, {"defect": "Ni vacancy", "stoichiometric": {"effective formation energy, eV": {"r²SCAN": 1.07, "PBEsol": 1.0, "RPBE": 0.94}, "log10 of its share of the sites at 400 °C": {"r²SCAN": -8.2, "PBEsol": -7.7, "RPBE": -7.2}}, "0.2 at.% more Al": {"effective formation energy, eV": {"r²SCAN": 0.91, "PBEsol": 0.84, "RPBE": 0.78}, "log10 of its share of the sites at 400 °C": {"r²SCAN": -7.7, "PBEsol": -7.2, "RPBE": -6.8}}, "0.2 at.% more Ni": {"effective formation energy, eV": {"r²SCAN": 1.23, "PBEsol": 1.17, "RPBE": 1.09}, "log10 of its share of the sites at 400 °C": {"r²SCAN": -8.6, "PBEsol": -8.1, "RPBE": -7.6}}, "r²SCAN relaxation volume": -3.3, "in r²SCAN": {"parts": [{"part": "Ni vacancy", "site's multiplicity and symmetry": "4, 2mm", "neighbours": {"Al": "2 at 2.17, 2 at 2.29, 2 at 2.53", "Ni": "2 at 2.56, 4 at 2.73, 1 at 2.89"}, "neighbours in the perfect cell": {"Al": "2 at 2.38, 2 at 2.44, 2 at 2.54", "Ni": "2 at 2.60, 4 at 2.63, 1 at 2.95"}, "neighbours' mean Bader charges": {"Al": 1.92, "Ni": -1.35}}]}, "structure": {"elements, in order": "Al48Ni79", "positions": [[-3.483, 0.0, 0.1086], [3.2391, 5.3109, 9.3199], [-3.3381, 2.0906, 1.8639], [-3.4831, 0.0, 3.6194], [-3.301, -2.0711, 5.6011], [-3.301, 2.0712, 5.601], [-6.5783, -3.7233, 3.7405], [-0.0274, 1.614, 13.0714], [-6.5661, -1.6566, 5.6111], [-0.0202, 3.6715, 0.0142], [-0.0251, 1.6283, 1.864], [0.0049, 5.7545, 1.864], [-0.0202, 3.6715, 3.7137], [-0.0273, 1.6139, 5.5683], [0.0112, 5.7449, 5.5727], [-0.001, 3.6782, 7.4433], [-0.0072, 1.6304, 9.3199], [-6.419, -1.5784, 1.864], [-3.2883, 0.0, 7.4535], [-3.2772, -2.0759, 9.3198], [-3.2772, 2.076, 9.3198], [3.2889, 7.4016, 3.7303], [3.2762, 5.3304, 5.5828], [-3.301, 2.0712, -1.8731], [-6.5973, 3.7301, -3.7421], [0.0112, 9.0583, 5.5727], [-6.6045, 5.7877, -1.8875], [-6.5782, 3.7234, -0.0125], [-6.4192, 1.5785, 1.864], [-6.5843, 5.7713, 1.864], [-9.826, 0.0, 0.016], [-3.2588, 5.3541, 9.3198], [-9.836, 2.0475, 1.8639], [-3.2488, 7.4016, -3.744], [-3.266, 5.3551, -1.8828], [-3.2659, 9.4481, -1.8828], [-3.2862, 7.4016, -0.0043], [-3.2986, 5.3486, 1.864], [-3.2986, 9.4547, 1.864], [-3.2862, 7.4016, 3.7323], [-3.2659, 5.3551, 5.6107], [-9.8431, 2.0465, -1.8451], [-6.5783, 3.7234, 3.7405], [-6.566, 1.6567, 5.6111], [-6.6046, 5.7876, 5.6155], [-0.0201, 11.1316, 0.0142], [0.005, 9.0487, 1.864], [-6.6023, 5.7733, -5.5919], [-6.5007, 0.0, -0.0198], [-4.9336, 1.9314, -0.0581], [1.6436, 5.4703, 7.3977], [-1.8666, 0.0, 1.864], [-6.5006, 0.0, 3.7477], [-4.9336, 1.9314, 3.786], [-4.9336, -1.9314, 3.7861], [-4.7632, 0.0, 5.6057], [-1.8758, 0.0, 5.5327], [-3.2709, 3.7238, -3.7362], [-8.1638, -1.8368, 3.7112], [-1.6533, 1.8484, 11.1912], [-8.054, -3.7094, 5.5982], [-5.105, -3.7533, 5.6304], [-3.2918, 3.7305, -0.0144], [-1.6359, 5.5553, 0.0037], [-1.7092, 1.8253, 0.0184], [-1.4985, 3.7019, 1.864], [1.4825, 3.6783, 1.8639], [-3.2918, 3.7305, 3.7423], [-1.6359, 5.5553, 3.7242], [-1.7092, 1.8252, 3.7096], [-1.4768, 3.6922, 5.5857], [1.4721, 3.6483, 5.5534], [-3.2709, 3.7238, 7.4641], [-1.5864, 5.5647, 7.4726], [-1.6532, 1.8485, 7.4486], [-1.4504, 3.7138, 9.3198], [1.4619, 3.6821, 9.3199], [0.0134, 7.4016, 0.0059], [-4.9288, 1.8715, 7.4679], [-4.9288, -1.8714, 7.4679], [-4.7593, 0.0, 9.3198], [-1.8221, 0.0, 9.3198], [0.0135, 7.4016, 3.7221], [1.6485, 9.2731, 3.716], [1.6485, 5.5301, 3.7159], [1.814, 7.4016, 5.5782], [4.7013, 7.4016, 5.6511], [-3.2918, -3.7305, 3.7424], [-1.7092, -1.8252, 3.7096], [-1.6359, 9.2478, 3.7242], [-8.054, 3.7094, -1.8702], [-5.105, 3.7533, -1.9024], [-3.2709, -3.7237, 7.4641], [-1.6532, -1.8484, 7.4486], [-8.1637, 1.8369, 0.0167], [-8.0277, 3.6879, 1.864], [-5.1152, 3.7195, 1.864], [-0.0166, 0.0, 0.0175], [-4.9266, -5.5746, 7.4749], [-4.9266, 5.5747, 7.4749], [-11.3393, 0.0, 1.8639], [-8.2873, 0.0, 1.8639], [-0.0166, 0.0, 3.7105], [1.6506, 1.827, 3.7089], [-4.9266, 5.5747, -3.7469], [-4.7582, 7.4016, -1.8823], [-1.7945, 7.4016, -1.8575], [-0.0186, 0.0, 7.4437], [1.6376, 1.8339, 7.4406], [-4.9395, 5.5677, -0.0152], [-4.7687, 7.4016, 1.864], [-1.8085, 7.4016, 1.864], [-0.0186, 0.0, 11.196], [1.6376, 1.8339, 11.1991], [-4.9396, 5.5677, 3.7432], [-4.7583, 7.4016, 5.6103], [-1.7943, 7.4016, 5.5855], [3.3063, 3.6778, 3.7197], [-1.6533, -1.8484, 11.1911], [-8.1637, 1.8369, 3.7111], [-8.054, 3.7094, 5.5982], [-5.105, 3.7533, 5.6303], [3.2854, 3.6711, 7.4414], [4.868, 5.5764, 7.4743], [-1.6359, 9.2479, 0.0037], [-1.4984, 11.1013, 1.864], [1.4825, 11.1249, 1.864]]}}, {"defect": "Ni vacancy", "stoichiometric": {"effective formation energy, eV": {"r²SCAN": 1.22, "PBEsol": 1.17, "RPBE": 1.07}, "log10 of its share of the sites at 400 °C": {"r²SCAN": -9.3, "PBEsol": -8.9, "RPBE": -8.1}}, "0.2 at.% more Al": {"effective formation energy, eV": {"r²SCAN": 1.06, "PBEsol": 1.01, "RPBE": 0.91}, "log10 of its share of the sites at 400 °C": {"r²SCAN": -8.8, "PBEsol": -8.4, "RPBE": -7.7}}, "0.2 at.% more Ni": {"effective formation energy, eV": {"r²SCAN": 1.39, "PBEsol": 1.34, "RPBE": 1.22}, "log10 of its share of the sites at 400 °C": {"r²SCAN": -9.8, "PBEsol": -9.4, "RPBE": -8.5}}, "r²SCAN relaxation volume": -2.6, "in r²SCAN": {"parts": [{"part": "Ni vacancy", "site's multiplicity and symmetry": "4, ..2/m", "neighbours": {"Al": "2 at 2.36, 4 at 2.43", "Ni": "2 at 2.41, 4 at 2.72"}, "neighbours in the perfect cell": {"Ni": "2 at 2.48, 4 at 2.63", "Al": "2 at 2.48, 4 at 2.49"}, "neighbours' mean Bader charges": {"Al": 1.94, "Ni": -1.42}}]}}, {"defect": "Ni vacancy", "stoichiometric": {"effective formation energy, eV": {"r²SCAN": 1.4, "PBEsol": 1.42, "RPBE": 1.24}, "log10 of its share of the sites at 400 °C": {"r²SCAN": -11.0, "PBEsol": -11.1, "RPBE": -9.8}}, "0.2 at.% more Al": {"effective formation energy, eV": {"r²SCAN": 1.24, "PBEsol": 1.26, "RPBE": 1.09}, "log10 of its share of the sites at 400 °C": {"r²SCAN": -10.5, "PBEsol": -10.7, "RPBE": -9.4}}, "0.2 at.% more Ni": {"effective formation energy, eV": {"r²SCAN": 1.56, "PBEsol": 1.58, "RPBE": 1.4}, "log10 of its share of the sites at 400 °C": {"r²SCAN": -11.5, "PBEsol": -11.6, "RPBE": -10.2}}, "r²SCAN relaxation volume": -2.5, "in r²SCAN": {"parts": [{"part": "Ni vacancy", "site's multiplicity and symmetry": "2, mmm", "neighbours": {"Al": "4 at 2.41", "Ni": "4 at 2.45, 4 at 2.65"}, "neighbours in the perfect cell": {"Ni": "4 at 2.48, 4 at 2.60", "Al": "4 at 2.48"}, "neighbours' mean Bader charges": {"Al": 1.93, "Ni": -1.43}}]}}, {"defect": "Al on Ni's site", "stoichiometric": {"effective formation energy, eV": {"r²SCAN": 0.43, "PBEsol": 0.44, "RPBE": 0.41}, "log10 of its share of the sites at 400 °C": {"r²SCAN": -3.9, "PBEsol": -4.0, "RPBE": -3.8}}, "0.2 at.% more Al": {"effective formation energy, eV": {"r²SCAN": 0.0, "PBEsol": 0.0, "RPBE": 0.0}, "log10 of its share of the sites at 400 °C": {"r²SCAN": -2.7, "PBEsol": -2.7, "RPBE": -2.7}}, "0.2 at.% more Ni": {"effective formation energy, eV": {"r²SCAN": 0.86, "PBEsol": 0.88, "RPBE": 0.83}, "log10 of its share of the sites at 400 °C": {"r²SCAN": -5.2, "PBEsol": -5.3, "RPBE": -4.9}}, "r²SCAN relaxation volume": 4.2, "in r²SCAN": {"parts": [{"part": "Al on Ni's site", "site's multiplicity and symmetry": "2, mmm", "neighbours": {"Ni": "4 at 2.43, 4 at 2.58", "Al": "4 at 2.62"}, "Bader charge": 1.93, "Bader volume": 5.4}]}, "structure": {"elements, in order": "Al49Ni79", "positions": [[-3.3383, 0.0, -0.0001], [3.2578, 5.3438, 9.3092], [-3.3194, 2.0578, 1.8533], [-3.2968, 0.0, 3.729], [-3.2853, -2.0621, 5.5988], [-3.2853, 2.0621, 5.5988], [-6.5772, -3.7351, 3.7572], [0.0, 1.6229, 13.0555], [-6.5772, -1.6501, 5.6027], [0.0001, 3.6858, -0.0001], [0.0001, 1.6228, 1.8561], [0.0, 5.7515, 1.8531], [0.0, 3.6664, 3.6986], [0.0, 1.6226, 5.5775], [0.0001, 5.6724, 5.4873], [0.0001, 3.6571, 7.4558], [0.0, 1.6226, 9.3341], [-6.5772, -1.729, 1.9684], [-3.2924, 0.0, 7.4558], [-3.2853, -2.0621, 9.3129], [-3.2853, 2.0622, 9.3129], [3.2804, 7.4016, 3.7268], [3.2578, 5.3438, 5.6025], [-3.3194, 2.0578, -1.8534], [-6.5772, 3.7351, -3.7573], [0.0001, 9.1308, 5.4873], [-6.5772, 5.779, -1.8783], [-6.5771, 3.7445, -0.0001], [-6.5772, 1.7291, 1.9684], [-6.5772, 5.779, 1.8782], [-9.8159, 0.0, -0.0002], [-3.2577, 5.3438, 9.3092], [-9.8349, 2.0578, 1.8533], [-3.2804, 7.4016, -3.7268], [-3.2918, 5.3395, -1.8571], [-3.2918, 9.4637, -1.8571], [-3.2848, 7.4016, 0.0], [-3.2918, 5.3395, 1.857], [-3.2918, 9.4637, 1.857], [-3.2804, 7.4016, 3.7268], [-3.2577, 5.3438, 5.6024], [-9.8349, 2.0578, -1.8535], [-6.5771, 3.7351, 3.7572], [-6.5771, 1.6501, 5.6027], [-6.5772, 5.7787, 5.5996], [0.0, 11.1174, -0.0001], [0.0001, 9.0517, 1.8531], [-6.5771, 5.7788, -5.5997], [-6.5772, 0.0, -0.0001], [-5.0238, 1.8635, -0.0001], [1.5534, 5.5381, 7.4559], [-4.8168, 0.0001, 1.8863], [-1.8365, 0.0, 1.8506], [-6.5772, 0.0, 3.756], [-4.9231, 1.8581, 3.7533], [-4.9232, -1.8581, 3.7534], [-4.7661, 0.0, 5.6005], [-1.8192, 0.0, 5.5892], [-3.2885, 3.7008, -3.728], [-8.2312, -1.858, 3.7534], [-1.6617, 1.8402, 11.1977], [-8.0665, -3.7155, 5.6042], [-5.0879, -3.7155, 5.6042], [-3.3085, 3.6935, -0.0001], [-1.646, 5.5418, 0.0], [-1.6574, 1.8408, -0.0001], [-1.4892, 3.6861, 1.8515], [1.4893, 3.686, 1.8515], [-3.2886, 3.7008, 3.7279], [-1.654, 5.5435, 3.7024], [-1.6616, 1.8401, 3.7139], [-1.4673, 3.6779, 5.5807], [1.4674, 3.6779, 5.5807], [-3.2686, 3.7081, 7.4558], [-1.5533, 5.5381, 7.4558], [-1.6459, 1.8372, 7.4558], [-1.4672, 3.678, 9.3309], [1.4672, 3.678, 9.331], [0.0001, 7.4016, -0.0001], [-4.9312, 1.8599, 7.4559], [-4.9311, -1.8598, 7.4558], [-4.766, 0.0, 9.3112], [-1.8192, 0.0, 9.3224], [0.0001, 7.4016, 3.6998], [1.6542, 9.2597, 3.7023], [1.6541, 5.5434, 3.7023], [1.7604, 7.4016, 5.5695], [4.7407, 7.4016, 5.6051], [-3.2886, -3.7008, 3.7279], [-1.6616, -1.8401, 3.7139], [-1.654, 9.2596, 3.7024], [-8.0445, 3.7237, -1.8752], [-5.1098, 3.7237, -1.8752], [-3.2686, -3.708, 7.4558], [-1.6459, -1.8372, 7.4558], [-8.1305, 1.8635, -0.0001], [-8.0444, 3.7236, 1.8751], [-5.1099, 3.7236, 1.875], [0.0, 0.0, -0.0001], [-4.9197, -5.5608, 7.4558], [-4.9196, 5.5608, 7.4558], [-11.3177, 0.0, 1.8506], [-8.3377, 0.0001, 1.8863], [0.0001, 0.0, 3.7162], [1.6617, 1.8402, 3.7139], [-4.9155, 5.5614, -3.742], [-4.758, 7.4016, -1.8666], [-1.8111, 7.4016, -1.8554], [0.0, 0.0, 7.4558], [1.646, 1.8372, 7.4559], [-4.9312, 5.5644, 0.0], [-4.758, 7.4016, 1.8666], [-1.8111, 7.4016, 1.8554], [0.0, 0.0, 11.1954], [1.6616, 1.8402, 11.1977], [-4.9155, 5.5614, 3.7418], [-4.7407, 7.4016, 5.6051], [-1.76, 7.4016, 5.5694], [3.2887, 3.7008, 3.7279], [-1.6616, -1.8402, 11.1977], [-8.2312, 1.8581, 3.7534], [-8.0664, 3.7155, 5.6042], [-5.0879, 3.7156, 5.6042], [3.2687, 3.7081, 7.4558], [4.9197, 5.5608, 7.4558], [-1.646, 9.2614, 0.0], [-1.4892, 11.1171, 1.8515], [1.4893, 11.1171, 1.8515]]}}, {"defect": "Al on Ni's site", "stoichiometric": {"effective formation energy, eV": {"r²SCAN": 1.36, "PBEsol": 1.3, "RPBE": 1.2}, "log10 of its share of the sites at 400 °C": {"r²SCAN": -10.0, "PBEsol": -9.6, "RPBE": -8.9}}, "0.2 at.% more Al": {"effective formation energy, eV": {"r²SCAN": 0.93, "PBEsol": 0.86, "RPBE": 0.79}, "log10 of its share of the sites at 400 °C": {"r²SCAN": -8.8, "PBEsol": -8.3, "RPBE": -7.8}}, "0.2 at.% more Ni": {"effective formation energy, eV": {"r²SCAN": 1.79, "PBEsol": 1.74, "RPBE": 1.62}, "log10 of its share of the sites at 400 °C": {"r²SCAN": -11.3, "PBEsol": -10.9, "RPBE": -10.0}}, "r²SCAN relaxation volume": 5.9, "in r²SCAN": {"parts": [{"part": "Al on Ni's site", "site's multiplicity and symmetry": "4, ..2/m", "neighbours": {"Ni": "2 at 2.43, 4 at 2.57", "Al": "6 at 2.62"}}]}}, {"defect": "Al on Ni's site", "stoichiometric": {"effective formation energy, eV": {"r²SCAN": 1.56, "PBEsol": 1.51, "RPBE": 1.4}, "log10 of its share of the sites at 400 °C": {"r²SCAN": -11.4, "PBEsol": -11.0, "RPBE": -10.2}}, "0.2 at.% more Al": {"effective formation energy, eV": {"r²SCAN": 1.13, "PBEsol": 1.07, "RPBE": 0.98}, "log10 of its share of the sites at 400 °C": {"r²SCAN": -10.2, "PBEsol": -9.7, "RPBE": -9.1}}, "0.2 at.% more Ni": {"effective formation energy, eV": {"r²SCAN": 1.99, "PBEsol": 1.95, "RPBE": 1.81}, "log10 of its share of the sites at 400 °C": {"r²SCAN": -12.7, "PBEsol": -12.3, "RPBE": -11.3}}, "r²SCAN relaxation volume": 6.1, "in r²SCAN": {"parts": [{"part": "Al on Ni's site", "site's multiplicity and symmetry": "4, 2mm", "neighbours": {"Ni": "2 at 2.47, 4 at 2.56", "Al": "2 at 2.53, 2 at 2.58, 2 at 2.73"}}]}}, {"defect": "Ni on Al's site", "stoichiometric": {"effective formation energy, eV": {"r²SCAN": 0.43, "PBEsol": 0.44, "RPBE": 0.41}, "log10 of its share of the sites at 400 °C": {"r²SCAN": -3.9, "PBEsol": -4.0, "RPBE": -3.8}}, "0.2 at.% more Al": {"effective formation energy, eV": {"r²SCAN": 0.86, "PBEsol": 0.88, "RPBE": 0.83}, "log10 of its share of the sites at 400 °C": {"r²SCAN": -5.2, "PBEsol": -5.3, "RPBE": -4.9}}, "0.2 at.% more Ni": {"effective formation energy, eV": {"r²SCAN": 0.0, "PBEsol": 0.0, "RPBE": 0.0}, "log10 of its share of the sites at 400 °C": {"r²SCAN": -2.7, "PBEsol": -2.7, "RPBE": -2.7}}, "r²SCAN relaxation volume": -3.7, "in r²SCAN": {"parts": [{"part": "Ni on Al's site", "site's multiplicity and symmetry": "2, mmm", "neighbours": {"Ni": "4 at 2.41, 4 at 2.49", "Al": "4 at 2.66"}, "Bader charge": -0.37, "Bader volume": 12.0}]}, "structure": {"elements, in order": "Al47Ni81", "positions": [[3.2886, 5.4229, 9.239], [-3.2885, 1.9786, 1.783], [-3.2886, 0.0001, 3.6878], [-3.2886, -2.0525, 5.5826], [-3.2886, 2.0526, 5.5826], [-6.5771, -3.7008, 3.728], [0.0256, 1.6455, 13.0477], [-6.5766, -1.6405, 5.5887], [-0.0001, 3.6956, 0.0], [0.0257, 1.6455, 1.864], [0.0006, 5.761, 1.8671], [0.0002, 3.7008, 3.7279], [-0.0005, 1.6405, 5.5887], [-0.0254, 5.7561, 5.5918], [0.0004, 3.706, 7.4559], [-0.0005, 1.6406, 9.323], [-6.6028, -1.6455, 1.864], [-3.2886, 0.0001, 7.4558], [-3.2886, -2.0525, 9.329], [-3.2886, 2.0526, 9.329], [3.2886, 7.4017, 3.7679], [3.2887, 5.4229, 5.6728], [-3.2886, 1.9786, -1.783], [-6.5772, 3.7008, -3.728], [-0.0255, 9.047, 5.5918], [-6.5777, 5.7611, -1.8671], [-6.577, 3.6957, 0.0], [-6.6029, 1.6455, 1.864], [-6.5778, 5.7611, 1.8671], [-9.8657, -0.0001, -0.0001], [-3.2886, 5.3268, 9.3329], [-9.8657, 2.0747, 1.877], [-3.2885, 7.4015, -3.7152], [-3.2886, 5.3338, -1.8556], [-3.2886, 9.4693, -1.8556], [-3.2886, 7.4016, 0.0], [-3.2886, 5.3338, 1.8556], [-3.2885, 9.4694, 1.8556], [-3.2885, 7.4015, 3.7152], [-3.2885, 5.3268, 5.5788], [-9.8657, 2.0746, -1.8771], [-6.5773, 3.7008, 3.7279], [-6.5766, 1.6405, 5.5887], [-6.5517, 5.7561, 5.5918], [-0.0003, 11.1076, 0.0], [0.0005, 9.0421, 1.8671], [-6.5515, 5.7561, -5.5919], [-6.6326, 0.0, 0.0], [-4.9791, 1.8294, 0.0], [1.5983, 5.5724, 7.4559], [-4.832, 0.0001, 1.8452], [-1.7452, 0.0, 1.8452], [-6.5913, 0.0, 3.7253], [-4.9318, 1.8427, 3.7126], [-4.9317, -1.8426, 3.7127], [-4.7587, 0.0, 5.5774], [-1.8185, 0.0, 5.5774], [-3.2886, 3.6738, -3.702], [-8.23, -1.8592, 3.7371], [-1.6455, 1.8427, 11.1991], [-8.0629, -3.7144, 5.5934], [-5.0947, -3.6902, 5.5875], [-3.2886, 3.6802, 0.0], [-1.6442, 5.5435, 0.0], [-1.5982, 1.8294, 0.0], [-1.4857, 3.6872, 1.8624], [1.4825, 3.7114, 1.8684], [-3.2886, 3.6738, 3.7019], [-1.6527, 5.5423, 3.7187], [-1.6454, 1.8427, 3.7126], [-1.4823, 3.6902, 5.5874], [1.4858, 3.7144, 5.5934], [-3.2886, 3.6856, 7.4558], [-1.6653, 5.5399, 7.4558], [-1.6416, 1.8466, 7.4558], [-1.4823, 3.6902, 9.3243], [1.4858, 3.7144, 9.3184], [0.0004, 7.4016, 0.0], [-4.9356, 1.8466, 7.4558], [-4.9355, -1.8465, 7.4558], [-4.7587, 0.0001, 9.3342], [-1.8185, 0.0, 9.3342], [-0.014, 7.4016, 3.7305], [1.6455, 9.2442, 3.7432], [1.6456, 5.559, 3.7432], [1.7455, 7.4016, 5.6107], [4.8317, 7.4016, 5.6107], [-3.2886, -3.6738, 3.702], [-1.6454, -1.8426, 3.7127], [-1.6528, 9.2607, 3.7187], [-8.0596, 3.7114, -1.8684], [-5.0915, 3.6872, -1.8625], [-3.2886, -3.6856, 7.4558], [-1.6417, -1.8465, 7.4558], [-8.2425, 1.8616, -0.0001], [-8.0596, 3.7114, 1.8684], [-5.0916, 3.6872, 1.8625], [0.0554, 0.0, 0.0], [-4.9117, -5.54, 7.4558], [-4.9118, 5.5399, 7.4558], [-11.3231, 0.0, 1.8721], [-8.4084, -0.0001, 1.8721], [0.0141, 0.0, 3.7253], [1.6529, 1.8592, 3.7371], [-4.9244, 5.5423, -3.7187], [-4.7662, 7.4015, -1.8576], [-1.8109, 7.4016, -1.8576], [-0.0003, 0.0, 7.4558], [1.6443, 1.858, 7.4559], [-4.933, 5.5435, 0.0], [-4.7663, 7.4016, 1.8576], [-1.8109, 7.4015, 1.8576], [0.014, 0.0, 11.1864], [1.6529, 1.8592, 11.1746], [-4.9244, 5.5424, 3.7187], [-4.746, 7.4015, 5.5836], [-1.8311, 7.4015, 5.5836], [3.2886, 3.7278, 3.7538], [-1.6456, -1.8425, 11.199], [-8.23, 1.8592, 3.7371], [-8.063, 3.7144, 5.5934], [-5.0948, 3.6902, 5.5874], [3.2886, 3.7215, 7.4559], [4.9789, 5.5723, 7.456], [-1.6442, 9.2596, 0.0], [-1.4857, 11.116, 1.8625], [1.4824, 11.0917, 1.8684], [-3.2886, 0.0002, 0.0]]}}, {"defect": "Ni on Al's site", "stoichiometric": {"effective formation energy, eV": {"r²SCAN": 1.0, "PBEsol": 1.02, "RPBE": 0.92}, "log10 of its share of the sites at 400 °C": {"r²SCAN": -7.6, "PBEsol": -7.7, "RPBE": -7.0}}, "0.2 at.% more Al": {"effective formation energy, eV": {"r²SCAN": 1.44, "PBEsol": 1.46, "RPBE": 1.34}, "log10 of its share of the sites at 400 °C": {"r²SCAN": -8.8, "PBEsol": -9.0, "RPBE": -8.1}}, "0.2 at.% more Ni": {"effective formation energy, eV": {"r²SCAN": 0.57, "PBEsol": 0.58, "RPBE": 0.51}, "log10 of its share of the sites at 400 °C": {"r²SCAN": -6.3, "PBEsol": -6.4, "RPBE": -5.9}}, "r²SCAN relaxation volume": -2.9, "in r²SCAN": {"parts": [{"part": "Ni on Al's site", "site's multiplicity and symmetry": "4, m2m", "neighbours": {"Ni": "2 at 2.47, 6 at 2.49, 2 at 2.54", "Al": "2 at 2.58"}, "Bader charge": -0.22, "Bader volume": 11.6}]}}, {"defect": "Al on Ni's site and Ni interstitial, which the Al interstitial can turn into", "stoichiometric": {"effective formation energy, eV": {"r²SCAN": 4.07, "PBEsol": 3.94, "RPBE": 3.6}, "log10 of its share of the sites at 400 °C": {"r²SCAN": -27.5, "PBEsol": -26.6, "RPBE": -24.0}}, "0.2 at.% more Al": {"effective formation energy, eV": {"r²SCAN": 3.8, "PBEsol": 3.67, "RPBE": 3.34}, "log10 of its share of the sites at 400 °C": {"r²SCAN": -26.7, "PBEsol": -25.8, "RPBE": -23.3}}, "0.2 at.% more Ni": {"effective formation energy, eV": {"r²SCAN": 4.34, "PBEsol": 4.22, "RPBE": 3.86}, "log10 of its share of the sites at 400 °C": {"r²SCAN": -28.3, "PBEsol": -27.4, "RPBE": -24.7}}, "r²SCAN relaxation volume": 22.8, "in r²SCAN": {"parts": [{"part": "Al on Ni's site", "site's multiplicity and symmetry": "2, mmm", "neighbours": {"Ni": "2 at 2.48, 2 at 2.51, 1 at 2.59, 1 at 2.62, 2 at 2.64, 1 at 2.71", "Al": "2 at 2.66, 2 at 2.68, 1 at 3.07"}}, {"part": "Ni interstitial", "neighbours": {"Ni": "1 at 2.07, 2 at 2.25, 1 at 2.63, 1 at 2.68", "Al": "1 at 2.18, 1 at 2.20, 1 at 2.50, 1 at 2.51, 1 at 2.64"}}], "dumbbell": "Ni and Ni share Ni's site, 2.07 Å apart along about ⟨010⟩.", "the parts' distances from each other, from an antisite's lattice site": [2.77], "other atoms far off any site, with that distance": [["Ni", 1.03]]}, "structure": {"elements, in order": "Al49Ni80", "positions": [[-3.4061, 0.0, 0.0727], [3.5553, 5.1392, 9.3165], [-3.0215, 2.2622, 1.8605], [-3.4094, 0.0002, 3.6548], [-3.2737, -2.0615, 5.6058], [-3.2736, 2.0616, 5.6059], [-6.6071, -3.7708, 3.7713], [0.0009, 1.6107, 13.05], [-6.5906, -1.6405, 5.593], [0.0158, 3.6946, -0.0204], [-0.0076, 1.6343, 1.8584], [0.0369, 5.794, 1.8512], [0.0111, 3.6742, 3.7174], [-0.002, 1.6127, 5.5896], [-0.0139, 5.687, 5.496], [-0.0367, 3.6338, 7.4556], [0.0135, 1.6203, 9.3362], [-6.8612, -1.8419, 1.9788], [-3.292, 0.0001, 7.4419], [-3.3266, -2.04, 9.3128], [-3.3264, 2.0402, 9.3129], [3.2786, 7.4016, 3.7384], [3.2723, 5.3454, 5.5931], [-3.305, 2.0561, -1.8628], [-6.566, 3.7274, -3.7385], [-0.014, 9.1162, 5.496], [-6.5792, 5.7888, -1.8664], [-6.6142, 3.7679, -0.0003], [-6.8617, 1.8421, 1.9786], [-6.5637, 5.7813, 1.8803], [-9.8425, -0.0001, -0.0037], [-3.2697, 5.3351, 9.3117], [-9.8468, 2.0665, 1.8558], [-3.3053, 7.4017, -3.7195], [-3.3108, 5.353, -1.8454], [-3.3108, 9.4502, -1.8455], [-3.2901, 7.4016, 0.0073], [-3.3023, 5.3233, 1.8584], [-3.3024, 9.48, 1.8584], [-3.2798, 7.4016, 3.7253], [-3.2609, 5.3611, 5.6035], [-9.8382, 2.0404, -1.8525], [-6.6068, 3.7709, 3.7711], [-6.5907, 1.6407, 5.5931], [-6.5763, 5.7909, 5.5941], [0.0157, 11.1087, -0.0203], [0.0369, 9.0093, 1.8512], [-6.5848, 5.7673, -5.5974], [-6.4791, 0.0, 0.0948], [-5.0252, 1.997, -0.1614], [1.5522, 5.4047, 7.2946], [-4.8174, -1.0327, 1.8713], [-1.8296, 0.0, 1.8612], [-6.512, 0.0001, 3.6673], [-4.9496, 2.0044, 3.8951], [-4.9499, -2.0043, 3.8949], [-4.7653, 0.0001, 5.5959], [-1.8489, 0.0, 5.5468], [-3.3045, 3.6916, -3.7268], [-8.2824, -1.8585, 3.8061], [-1.6742, 1.8227, 11.1992], [-8.0799, -3.711, 5.6089], [-5.0771, -3.76, 5.6295], [-3.2813, 3.724, -0.027], [-1.6338, 5.5658, -0.006], [-1.6217, 1.8442, -0.0299], [-1.3702, 3.8095, 1.8495], [1.4735, 3.6889, 1.8523], [-3.2559, 3.7348, 3.759], [-1.6394, 5.5696, 3.7056], [-1.6297, 1.8354, 3.7504], [-1.4737, 3.6838, 5.5825], [1.4655, 3.6451, 5.558], [-3.276, 3.7035, 7.4592], [-1.5874, 5.5521, 7.4253], [-1.6589, 1.82, 7.4575], [-1.5195, 3.5953, 9.3351], [1.4728, 3.7555, 9.3312], [0.012, 7.4016, -0.0143], [-4.9283, 1.8574, 7.4375], [-4.9283, -1.8572, 7.4374], [-4.7415, 0.0001, 9.3103], [-1.8282, 0.0, 9.323], [0.0141, 7.4016, 3.7126], [1.6533, 9.2554, 3.7187], [1.6533, 5.5477, 3.7187], [1.7707, 7.4016, 5.5787], [4.7162, 7.4016, 5.6409], [-3.256, -3.7348, 3.759], [-1.6297, -1.8355, 3.7504], [-1.6394, 9.2336, 3.7056], [-8.051, 3.7178, -1.8736], [-5.1117, 3.7565, -1.8978], [-3.2759, -3.7034, 7.4592], [-1.659, -1.8198, 7.4575], [-8.1649, 1.8494, -0.0308], [-8.0969, 3.8066, 1.8793], [-5.1044, 3.6462, 1.875], [0.0055, 0.0, 0.0044], [-4.9256, -5.5674, 7.4645], [-4.9257, 5.5674, 7.4645], [-11.329, 0.0, 1.8541], [-8.401, 0.0, 1.8826], [0.0103, 0.0, 3.7178], [1.6546, 1.8366, 3.7107], [-4.9225, 5.565, -3.7451], [-4.7658, 7.4016, -1.8539], [-1.8139, 7.4016, -1.8564], [-0.007, 0.0, 7.4594], [1.638, 1.8436, 7.4655], [-4.9392, 5.558, 0.0096], [-4.7523, 7.4016, 1.8706], [-1.8116, 7.4017, 1.8549], [-0.0057, 0.0, 11.1942], [1.6604, 1.8427, 11.1943], [-4.9167, 5.5589, 3.7385], [-4.7467, 7.4016, 5.5966], [-1.7609, 7.4015, 5.577], [3.2726, 3.7101, 3.729], [-1.6742, -1.8227, 11.1992], [-8.2824, 1.8586, 3.8062], [-8.0797, 3.711, 5.6088], [-5.0772, 3.7601, 5.6296], [3.296, 3.6777, 7.4289], [4.9554, 5.5574, 7.4261], [-1.6338, 9.2374, -0.006], [-1.3703, 10.9939, 1.8496], [1.4735, 11.1143, 1.8522], [-4.8177, 1.0338, 1.8714]]}}, {"defect": "Al interstitial", "stoichiometric": {"effective formation energy, eV": {"r²SCAN": 4.55, "PBEsol": 4.38, "RPBE": 4.05}, "log10 of its share of the sites at 400 °C": {"r²SCAN": -30.6, "PBEsol": -29.3, "RPBE": -26.9}}, "0.2 at.% more Al": {"effective formation energy, eV": {"r²SCAN": 4.28, "PBEsol": 4.1, "RPBE": 3.8}, "log10 of its share of the sites at 400 °C": {"r²SCAN": -29.9, "PBEsol": -28.5, "RPBE": -26.2}}, "0.2 at.% more Ni": {"effective formation energy, eV": {"r²SCAN": 4.82, "PBEsol": 4.65, "RPBE": 4.31}, "log10 of its share of the sites at 400 °C": {"r²SCAN": -31.4, "PBEsol": -30.1, "RPBE": -27.6}}, "r²SCAN relaxation volume": 23.3, "in r²SCAN": {"parts": [{"part": "Al interstitial", "neighbours": {"Ni": "1 at 2.03, 2 at 2.16, 2 at 2.20", "Al": "1 at 2.47"}}], "dumbbell": "Al and Ni share Ni's site, 2.03 Å apart along about ⟨100⟩.", "other atoms far off any site, with that distance": [["Ni", 0.96]]}}, {"defect": "Ni interstitial", "stoichiometric": {"effective formation energy, eV": {"r²SCAN": 3.8, "PBEsol": 3.69, "RPBE": 3.35}, "log10 of its share of the sites at 400 °C": {"r²SCAN": -25.9, "PBEsol": -25.2, "RPBE": -22.6}}, "0.2 at.% more Al": {"effective formation energy, eV": {"r²SCAN": 3.96, "PBEsol": 3.86, "RPBE": 3.51}, "log10 of its share of the sites at 400 °C": {"r²SCAN": -26.4, "PBEsol": -25.7, "RPBE": -23.0}}, "0.2 at.% more Ni": {"effective formation energy, eV": {"r²SCAN": 3.63, "PBEsol": 3.53, "RPBE": 3.2}, "log10 of its share of the sites at 400 °C": {"r²SCAN": -25.5, "PBEsol": -24.7, "RPBE": -22.2}}, "r²SCAN relaxation volume": 18.6, "in r²SCAN": {"parts": [{"part": "Ni interstitial", "neighbours": {"Ni": "1 at 2.05, 2 at 2.24, 1 at 2.62", "Al": "1 at 2.17, 1 at 2.19, 2 at 2.50"}}], "dumbbell": "Ni and Ni share Ni's site, 2.05 Å apart along about ⟨010⟩.", "other atoms far off any site, with that distance": [["Ni", 1.03]]}, "structure": {"elements, in order": "Al48Ni81", "positions": [[-3.322, 0.0, -0.0096], [3.2727, 5.3297, 9.3198], [-3.3044, 2.0719, 1.864], [-3.322, 0.0001, 3.7375], [-3.2989, -2.0459, 5.5981], [-3.299, 2.046, 5.5981], [-6.5633, -3.7115, 3.7451], [-0.0078, 1.6259, 13.0549], [-6.5762, -1.6298, 5.6015], [-0.0271, 3.7228, -0.0086], [-0.2864, 1.7424, 1.8639], [0.0141, 5.7614, 1.8639], [-0.0272, 3.7228, 3.7365], [-0.0079, 1.626, 5.5847], [0.0008, 5.7718, 5.5825], [0.0138, 3.6902, 7.4386], [0.0415, 1.5936, 9.3198], [-6.582, -1.6504, 1.864], [-3.2909, 0.0001, 7.4625], [-3.2975, -2.0769, 9.3198], [-3.2974, 2.077, 9.3199], [3.2863, 7.4016, 3.7213], [3.2783, 5.3557, 5.5858], [-3.299, 2.0458, -1.8701], [-6.6044, 3.6788, -3.7194], [0.001, 9.0313, 5.5825], [-6.5851, 5.7757, -1.8712], [-6.5635, 3.7114, -0.0172], [-6.5821, 1.6504, 1.8639], [-6.5357, 5.8081, 1.8639], [-9.9598, 0.0, 0.075], [-3.0035, 5.136, 9.3204], [-9.5806, 2.2652, 1.8643], [-3.3825, 7.4016, -3.8029], [-3.2659, 5.3391, -1.8515], [-3.2659, 9.4641, -1.8515], [-3.2767, 7.4016, -0.0108], [-3.3156, 5.3553, 1.8639], [-3.3155, 9.4479, 1.8639], [-3.2767, 7.4016, 3.7386], [-3.2659, 5.3391, 5.5794], [-9.8431, 2.0625, -1.8766], [-6.5633, 3.7115, 3.7451], [-6.5761, 1.6298, 5.6015], [-6.5851, 5.7757, 5.599], [-0.0272, 11.0805, -0.0086], [0.014, 9.0417, 1.8639], [-6.8633, 5.6594, -5.5918], [-6.5669, 0.0, 0.0], [-4.9404, 1.8478, 0.0043], [1.6368, 5.5538, 7.4601], [-4.7748, 0.0, 1.864], [-1.8942, 0.0, 1.8639], [-6.5669, 0.0, 3.728], [-4.9405, 1.8478, 3.7236], [-4.9404, -1.8477, 3.7236], [-4.7704, 0.0, 5.606], [-1.8146, 0.0001, 5.5884], [-3.2539, 3.665, -3.6988], [-8.1872, -1.849, 3.7591], [-1.6272, 1.8234, 11.189], [-8.0581, -3.7103, 5.5905], [-5.0931, -3.6637, 5.5655], [-3.296, 3.7047, 0.0014], [-1.6491, 5.5621, 0.0021], [-1.686, 1.8429, -0.039], [-1.5152, 3.7621, 1.8639], [1.4803, 3.6275, 1.864], [-3.2959, 3.7047, 3.7265], [-1.6491, 5.5621, 3.7257], [-1.6858, 1.8428, 3.7669], [-1.481, 3.6914, 5.5933], [1.484, 3.7378, 5.6182], [-3.2538, 3.6652, 7.427], [-1.6103, 5.5526, 7.4251], [-1.6273, 1.8235, 7.4507], [-1.3601, 3.5789, 9.3199], [1.4626, 3.6942, 9.3198], [-0.0049, 7.4016, 0.0028], [-4.9368, 1.8554, 7.462], [-4.9368, -1.8553, 7.4619], [-4.7595, 0.0, 9.3198], [-1.8108, 0.0, 9.3198], [-0.005, 7.4015, 3.7252], [1.6403, 9.2569, 3.7219], [1.6404, 5.5462, 3.7219], [1.8068, 7.4015, 5.5778], [4.7626, 7.4016, 5.5953], [-3.2959, -3.7046, 3.7264], [-1.6859, -1.8427, 3.7668], [-1.649, 9.241, 3.7257], [-8.0582, 3.7102, -1.8626], [-5.0932, 3.6638, -1.8377], [-3.2538, -3.6651, 7.427], [-1.6273, -1.8233, 7.4507], [-8.1874, 1.8489, -0.0309], [-7.9375, 3.8227, 1.864], [-5.1145, 3.7074, 1.8639], [0.072, 0.0001, 0.0796], [-4.9349, -5.4129, 7.2993], [-4.9349, 5.4131, 7.2994], [-11.3667, -1.0271, 1.8638], [-8.3812, -0.0001, 1.864], [0.0721, 0.0002, 3.6483], [1.6422, 1.9885, 3.8843], [-4.9349, 5.4131, -3.5716], [-4.7502, 7.4016, -1.8641], [-1.836, 7.4016, -1.9047], [0.0188, 0.0001, 7.443], [1.6536, 1.8466, 7.4411], [-4.9237, 5.5551, -0.0148], [-4.7285, 7.4016, 1.8639], [-1.8156, 7.4015, 1.8639], [0.0189, 0.0, 11.1966], [1.6536, 1.8465, 11.1984], [-4.9236, 5.5551, 3.7425], [-4.7503, 7.4016, 5.5919], [-1.8361, 7.4016, 5.6326], [3.3234, 3.7365, 3.7569], [-1.6273, -1.8233, 11.189], [-8.1871, 1.849, 3.759], [-8.0581, 3.7103, 5.5904], [-5.0931, 3.6638, 5.5655], [3.2813, 3.697, 7.4573], [4.8913, 5.5589, 7.417], [-1.6491, 9.2411, 0.0022], [-1.5151, 11.0413, 1.8639], [1.4803, 11.1755, 1.864], [1.7874, 1.0272, 1.8638]]}}, {"defect": "Ni interstitial", "stoichiometric": {"effective formation energy, eV": {"r²SCAN": 3.92, "PBEsol": 3.81, "RPBE": 3.46}, "log10 of its share of the sites at 400 °C": {"r²SCAN": -26.8, "PBEsol": -25.9, "RPBE": -23.3}}, "0.2 at.% more Al": {"effective formation energy, eV": {"r²SCAN": 4.09, "PBEsol": 3.97, "RPBE": 3.61}, "log10 of its share of the sites at 400 °C": {"r²SCAN": -27.3, "PBEsol": -26.4, "RPBE": -23.7}}, "0.2 at.% more Ni": {"effective formation energy, eV": {"r²SCAN": 3.76, "PBEsol": 3.64, "RPBE": 3.3}, "log10 of its share of the sites at 400 °C": {"r²SCAN": -26.3, "PBEsol": -25.4, "RPBE": -22.9}}, "r²SCAN relaxation volume": 18.8, "in r²SCAN": {"parts": [{"part": "Ni interstitial", "neighbours": {"Ni": "1 at 2.05, 2 at 2.24, 2 at 2.61, 1 at 2.63", "Al": "2 at 2.18, 2 at 2.54"}}], "dumbbell": "Ni and Ni share Ni's site, 2.05 Å apart along about ⟨001⟩.", "other atoms far off any site, with that distance": [["Ni", 1.02]]}}], "run_times": ["r²SCAN relaxation of the crystal, and its stresses in each functional, in our DFT code (8 atoms): 132 s on 16 vCPUs (AMD EPYC).", "r²SCAN relaxation in our DFT code (128 atoms): 7 s on one H200.", "r²SCAN single point, with a search for lower electronic states, in our DFT code (128 atoms): 25 s on one H200.", "PBEsol single point, with a search for lower electronic states, in our DFT code (128 atoms): 14 s on one H200.", "RPBE single point, with a search for lower electronic states, in our DFT code (128 atoms): 18 s on one H200.", "r²SCAN vibrations in our DFT code, 2 runs (128 atoms): 17 to 18 s each on one H200.", "search for forms on a learned potential, 6 runs (127 to 129 atoms): 35 to 308 s each on 16 vCPUs (Intel Xeon).", "r²SCAN single points on proposed structures in our DFT code, 8 runs (127 to 129 atoms): 54 to 801 s each on 16 vCPUs (AMD EPYC, Intel Xeon).", "r²SCAN relaxation in our DFT code, 18 runs (127 to 129 atoms): 59 to 322 s each on 16 vCPUs (AMD EPYC, Intel Xeon).", "r²SCAN single point, with a search for lower electronic states, in our DFT code, 14 runs (127 to 129 atoms): 393 to 2,219 s each on 16 vCPUs (AMD EPYC, Intel Xeon).", "PBEsol single point, with a search for lower electronic states, in our DFT code, 14 runs (127 to 129 atoms): 155 to 768 s each on 16 vCPUs (AMD EPYC, Intel Xeon).", "RPBE single point, with a search for lower electronic states, in our DFT code, 14 runs (127 to 129 atoms): 165 to 691 s each on 16 vCPUs (AMD EPYC, Intel Xeon).", "r²SCAN vibrations, for some of the atoms, in our DFT code, 19 runs (127 to 129 atoms): 2,735 to 8,722 s each on 16 vCPUs (AMD EPYC, Intel Xeon, Intel Xeon 6975P-C)."]}